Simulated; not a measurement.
{"material": "Fm-3m CaF₂(111) on C2/c LaNbO₄(22-1)", "family": "junctions of semiconductors and insulators", "design": {"substrate": "LaNbO4", "film": "CaF2", "fit": 1}, "method": "One abrupt interface between two stoichiometric slabs in vacuum, at 0 K, with the film strained to the substrate. Indices are on the axes of each space group's standard setting. Each crystal was relaxed beforehand in r²SCAN+rVV10 in VASP. The learned potential PET-MAD ranked its faces and endings, and with D3 chose the arrangement, and but for magnetic metals and some other magnets set the film's thinning and inner displacements and each slab's far face, which DFT holds as they are. r²SCAN+rVV10 in our DFT code (PAW, 480 eV, dipole correction) relaxed up to 6 Å on each side of the interface, and the same atoms of each slab alone, for up to three pairs of endings. The values are those of the pair with the highest work of separation less the cost of its two cuts, which is the potential's less what the bare slabs gain in DFT. Band edges are those of the unstrained bulk crystals in HSE06, plus any spin–orbit shift from r²SCAN in VASP, lined up by the atoms' potentials in each slab's middle, and followed to the interface along any field there.", "check_against_measurements": {"summary": "The valence offsets were compared with published measurements on 103 pairs, whatever face was measured, and the conduction offsets on 40, many of them derived from measured gaps. They were 0.91 and 0.93 eV off (root mean square). Half of the valence offsets were within 0.38 eV, but 19 missed by over 1 eV, and the worst by 3.9 eV. Sorted afterwards, those with a face that is said to be made neutral by a partly filled plane, or with a warning of a field, did no better than predicting no change, and those with a gap of over 6 eV were about 1.2 eV off. The work and the dipole are unchecked. About a fifth of the library was added after this comparison: most of its magnets, ordered alloys and semimetals, every crystal of over 24 atoms, and those with Pr, Nd or a noble gas.", "properties": {"valence offset": {"bar": "missed, with a mean error in a change of 0.92 eV, against a bar of 0.35 and 1.76 for predicting no change", "least_change_taken_as_resolved": "0.95 eV"}, "conduction offset": {"bar": "missed, with a mean error in a change of 0.70 eV, against a bar of 0.35 and 1.42 for predicting no change", "least_change_taken_as_resolved": "0.95 eV"}}}, "known_limit": "Our DFT code often warns that a k-mesh, which is shifted off Γ, lacks the crystal's symmetry. For 107 bulk crystals with that warning, the HSE06 gaps were within 0.1 eV of VASP's. Its effect on the slabs is untested.", "warnings": ["Nothing tests how far the two crystals would react in time, or whether this interface could be grown. Other faces, endings or oxygen contents can give very different values."], "caution": "Some of these results are doubtful; see the notes after them.", "substrate": {"formula": "LaNbO4", "space_group": "C2/c", "lattice_lengths_A": [7.321, 11.467, 5.193], "face": "(22-1)", "cells_in_the_ending": 1, "outer_planes_before_relaxing": "O, O₃ at 1.1 Å, La₂Nb₂ at 1.7 Å, O₃ at 2.3 Å (the cut goes through a plane of O₂, and leaves it partly filled, with O)", "on_the_relaxed_bare_face": "each element's outermost atom lies at a depth of 0.0 Å for O, 1.6 Å for Nb and 1.7 Å for La", "hse06_gap_eV": 5.26, "r2scan_rvv10_gap_without_spin_orbit_coupling_eV": 4.21, "spin_orbit_coupling_included": true, "bare_ionisation_energy_eV": 7.67, "bare_electron_affinity_eV": 2.41}, "film": {"formula": "CaF2", "space_group": "Fm-3m", "lattice_lengths_A": [5.427, 5.427, 5.427], "face": "(111)", "cells_in_the_ending": 1, "outer_planes_before_relaxing": "F, Ca at 0.8 Å, F at 1.6 Å", "on_the_relaxed_bare_face": "each element's outermost atom lies at a depth of 0.0 Å for F and 0.8 Å for Ca", "note": "The lattice lengths are the unstrained crystal's, and the bare levels the strained film's.", "hse06_gap_eV": 9.49, "r2scan_rvv10_gap_without_spin_orbit_coupling_eV": 7.94, "spin_orbit_coupling_included": false, "bare_ionisation_energy_eV": 9.53, "bare_electron_affinity_eV": 0.04}, "fit": "4 cells of CaF₂(111) on 1 of LaNbO₄(22-1), with [1-21] along [1-10], in 53.6 Å² and 144 atoms; the film is strained by +4.4% and +0.6% in the plane and −2.3% along its normal", "values": {"valence_offset_eV": -2.44, "conduction_offset_eV": 1.79, "work_of_separation_J_per_m2": 1.62, "shortest_distance_across_A": 2.38, "interface_dipole_eV": -0.58, "alignment": "straddling (type I), with the lower conduction edge in LaNbO₄ and the higher valence edge in LaNbO₄"}, "standard_errors": {}, "definitions": {"valence_offset_eV": "The film's valence edge less the substrate's.", "conduction_offset_eV": "The film's conduction edge less the substrate's.", "work_of_separation_J_per_m2": "The energy to part the interface into two relaxed slabs, with the film still strained.", "shortest_distance_across_A": "The shortest distance between an atom of the substrate and one of the film.", "interface_dipole_eV": "How far joining raises the film's levels against the substrate's, from where a common vacuum level puts them."}, "search": ["the learned potential PET-MAD, with D3's dispersion, relaxed 32 placings, and has a work of separation of 1.67 J/m² for this one", "LaNbO₄ ends, before relaxing and in one cell of its face, in O, O₃ at 1.1 Å, La₂Nb₂ at 1.7 Å, O₃ at 2.3 Å (the cut goes through a plane of O₂, and leaves it partly filled, with O)", "CaF₂ ends, before relaxing and in one cell of its face, in F, Ca at 0.8 Å, F at 1.6 Å"], "other_endings": [], "bonding": "shortest distance across 2.38 Å (F–La, the film's atom first); contacts within 1.17 times their covalent radii and 0.7 Å of both atoms' shortest: F–La 7.5 per nm² at 2.38–2.49 Å, Ca–O 11.2 per nm² at 2.40–2.61 Å, F–Nb 1.9 per nm² at 2.44 Å", "structure": {"cell_A": [[6.802, 0.0, 0.0], [-0.288, 7.874, 0.0], [0.0, 0.0, 50.4]], "symbols": "O O O O Nb La La Nb O O O O O O O O Nb La La Nb O O O O O O O O Nb La La Nb O O O O O O O O Nb La La Nb O O O O O O O O Nb La La Nb O O O O O O O O Nb La La Nb O O O O F Ca F F Ca F F Ca F F Ca F F Ca F F Ca F F Ca F F Ca F F Ca F F Ca F F Ca F F Ca F F Ca F F Ca F F Ca F F Ca F F Ca F F Ca F F Ca F F Ca F F Ca F F Ca F F Ca F F Ca F", "substrate_atoms": 72, "positions_from_the_learned_potential_A": [[1.87, 7.77, 7.07], [0.3, 2.49, 7.98], [4.85, 0.4, 8.15], [4.54, 3.75, 8.3], [5.47, 2.11, 8.68], [2.17, 3.86, 8.76], [5.45, 6.08, 8.8], [2.24, 7.87, 8.76], [3.09, 6.15, 9.16], [2.92, 1.81, 9.44], [0.5, 7.46, 9.46], [0.18, 4.46, 10.06], [5.69, 1.82, 10.5], [5.03, 6.43, 11.04], [2.73, 4.32, 11.09], [2.5, 7.76, 11.42], [3.3, 6.07, 11.67], [0.31, 0.21, 11.76], [3.7, 2.14, 11.86], [0.37, 4.14, 11.89], [1.19, 2.46, 12.27], [0.95, 5.86, 12.47], [5.45, 3.86, 12.49], [5.13, 0.62, 13.19], [3.54, 5.84, 13.49], [3.21, 2.64, 14.18], [0.92, 0.58, 14.19], [0.65, 4.03, 14.42], [1.48, 2.33, 14.74], [4.97, 4.3, 14.85], [1.59, 6.27, 14.91], [5.37, 0.37, 15.01], [5.9, 6.55, 15.34], [5.92, 2.12, 15.56], [3.63, 0.06, 15.58], [3.02, 4.73, 16.27], [1.71, 2.08, 16.57], [1.1, 6.76, 17.26], [5.61, 4.69, 17.27], [5.63, 0.27, 17.5], [6.17, 6.44, 17.82], [3.14, 0.54, 17.93], [6.56, 2.51, 17.99], [3.25, 4.49, 18.09], [4.07, 2.79, 18.42], [3.81, 6.24, 18.64], [1.52, 4.17, 18.66], [1.19, 0.97, 19.35], [6.4, 6.2, 19.65], [6.08, 3.02, 20.3], [3.83, 0.93, 20.32], [3.52, 4.38, 20.56], [4.35, 2.68, 20.88], [1.02, 4.67, 21.02], [4.44, 6.61, 21.1], [1.44, 0.7, 21.16], [1.98, 6.89, 21.34], [2.01, 2.47, 21.68], [6.51, 0.37, 21.73], [5.9, 5.07, 22.46], [4.6, 2.43, 22.69], [3.94, 7.12, 23.43], [1.76, 5.09, 23.45], [1.71, 0.6, 23.62], [2.24, 6.81, 24.15], [6.06, 0.84, 24.05], [2.63, 2.92, 24.06], [6.07, 4.81, 24.3], [0.15, 3.13, 24.63], [-0.07, 6.53, 24.81], [4.33, 4.53, 24.82], [2.5, 6.76, 25.97], [3.93, 0.76, 43.33], [2.58, 6.68, 42.57], [1.66, 0.77, 41.81], [2.58, 6.71, 40.26], [1.66, 0.81, 39.52], [3.92, 0.81, 38.77], [1.66, 0.84, 37.19], [3.92, 0.83, 36.45], [2.57, 6.73, 35.71], [3.92, 0.84, 34.13], [2.57, 6.74, 33.39], [1.66, 0.83, 32.65], [2.56, 6.75, 31.04], [1.65, 0.84, 30.35], [3.93, 0.84, 29.61], [1.71, 0.85, 27.99], [3.9, 0.82, 27.34], [1.58, 4.93, 28.02], [3.79, 4.69, 43.33], [2.72, 2.74, 42.57], [1.51, 4.7, 41.81], [2.72, 2.78, 40.26], [1.52, 4.74, 39.52], [3.78, 4.74, 38.77], [1.51, 4.77, 37.19], [3.78, 4.77, 36.45], [2.72, 2.79, 35.71], [3.78, 4.77, 34.13], [2.72, 2.8, 33.39], [1.51, 4.76, 32.65], [2.71, 2.83, 31.04], [1.52, 4.8, 30.34], [3.82, 4.78, 29.54], [2.51, 2.99, 26.48], [3.79, 4.82, 27.2], [4.04, 1.36, 25.19], [0.31, 6.66, 43.33], [6.05, 4.71, 42.57], [4.84, 6.67, 41.81], [6.05, 4.74, 40.26], [4.85, 6.71, 39.52], [0.31, 6.71, 38.77], [4.84, 6.74, 37.19], [0.31, 6.74, 36.45], [6.05, 4.76, 35.71], [0.31, 6.74, 34.13], [6.05, 4.77, 33.39], [4.84, 6.73, 32.65], [6.06, 4.79, 31.05], [4.84, 6.75, 30.34], [0.26, 6.78, 29.53], [4.76, 6.8, 27.92], [0.33, 6.77, 27.23], [6.13, 4.77, 26.66], [0.46, 2.73, 43.33], [6.19, 0.78, 42.57], [4.99, 2.73, 41.81], [6.19, 0.81, 40.26], [4.99, 2.77, 39.52], [0.45, 2.77, 38.77], [4.99, 2.81, 37.19], [0.45, 2.8, 36.45], [6.19, 0.83, 35.71], [0.45, 2.81, 34.13], [6.19, 0.83, 33.39], [4.99, 2.79, 32.65], [6.2, 0.87, 31.05], [4.97, 2.83, 30.35], [0.43, 2.83, 29.54], [4.91, 2.8, 27.96], [0.39, 2.87, 27.3], [6.3, 0.88, 26.5]], "relaxed_positions_A": [[1.87, 7.77, 7.07], [0.3, 2.49, 7.98], [4.85, 0.4, 8.15], [4.54, 3.75, 8.3], [5.47, 2.11, 8.68], [2.17, 3.86, 8.76], [5.45, 6.08, 8.8], [2.24, 7.87, 8.76], [3.09, 6.15, 9.16], [2.92, 1.81, 9.44], [0.5, 7.46, 9.46], [0.18, 4.46, 10.06], [5.69, 1.82, 10.5], [5.03, 6.43, 11.04], [2.73, 4.32, 11.09], [2.5, 7.76, 11.42], [3.3, 6.07, 11.67], [0.31, 0.21, 11.76], [3.7, 2.14, 11.86], [0.37, 4.14, 11.89], [1.19, 2.46, 12.27], [0.95, 5.86, 12.47], [5.45, 3.86, 12.49], [5.13, 0.62, 13.19], [3.54, 5.84, 13.49], [3.21, 2.64, 14.18], [0.92, 0.58, 14.19], [0.65, 4.03, 14.42], [1.48, 2.33, 14.74], [4.97, 4.3, 14.85], [1.59, 6.27, 14.91], [5.37, 0.37, 15.01], [5.9, 6.55, 15.34], [5.92, 2.12, 15.56], [3.63, 0.06, 15.58], [3.02, 4.73, 16.27], [1.71, 2.08, 16.57], [1.1, 6.76, 17.26], [5.61, 4.69, 17.27], [5.63, 0.27, 17.5], [6.17, 6.44, 17.82], [3.14, 0.54, 17.93], [6.56, 2.51, 17.99], [3.25, 4.49, 18.09], [4.07, 2.79, 18.42], [3.81, 6.24, 18.64], [1.52, 4.17, 18.66], [1.19, 0.97, 19.35], [6.4, 6.2, 19.65], [6.09, 3.0, 20.33], [3.8, 0.93, 20.35], [3.52, 4.37, 20.58], [4.36, 2.68, 20.9], [1.03, 4.67, 21.01], [4.44, 6.61, 21.09], [1.44, 0.71, 21.16], [1.98, 6.89, 21.39], [1.99, 2.47, 21.72], [6.51, 0.38, 21.74], [5.9, 5.07, 22.48], [4.61, 2.44, 22.71], [3.96, 7.12, 23.47], [1.75, 5.1, 23.49], [1.71, 0.59, 23.68], [2.26, 6.81, 24.17], [6.06, 0.84, 24.06], [2.63, 2.92, 24.07], [6.06, 4.81, 24.31], [0.15, 3.14, 24.69], [-0.09, 6.51, 24.86], [4.32, 4.54, 24.86], [2.5, 6.77, 26.0], [3.93, 0.75, 43.31], [2.57, 6.67, 42.55], [1.65, 0.76, 41.79], [2.57, 6.7, 40.24], [1.66, 0.8, 39.49], [3.92, 0.8, 38.75], [1.65, 0.83, 37.17], [3.92, 0.82, 36.43], [2.57, 6.72, 35.69], [3.92, 0.83, 34.11], [2.57, 6.73, 33.37], [1.65, 0.82, 32.62], [2.55, 6.74, 31.05], [1.64, 0.84, 30.32], [3.92, 0.83, 29.63], [1.71, 0.83, 28.01], [3.89, 0.81, 27.33], [1.59, 4.94, 28.03], [3.78, 4.68, 43.31], [2.72, 2.73, 42.55], [1.51, 4.69, 41.79], [2.72, 2.77, 40.24], [1.51, 4.73, 39.49], [3.77, 4.73, 38.75], [1.51, 4.76, 37.17], [3.78, 4.76, 36.43], [2.71, 2.78, 35.69], [3.78, 4.76, 34.11], [2.71, 2.79, 33.37], [1.51, 4.75, 32.62], [2.7, 2.82, 31.05], [1.52, 4.79, 30.3], [3.81, 4.77, 29.56], [2.5, 2.97, 26.52], [3.78, 4.82, 27.18], [4.06, 1.38, 25.22], [0.31, 6.65, 43.31], [6.05, 4.7, 42.55], [4.84, 6.66, 41.79], [6.04, 4.73, 40.24], [4.84, 6.7, 39.49], [0.3, 6.7, 38.75], [4.84, 6.73, 37.17], [0.3, 6.73, 36.43], [6.04, 4.75, 35.69], [0.3, 6.73, 34.11], [6.04, 4.76, 33.37], [4.84, 6.72, 32.62], [6.06, 4.78, 31.06], [4.84, 6.74, 30.31], [0.26, 6.77, 29.55], [4.75, 6.8, 27.96], [0.33, 6.76, 27.21], [6.11, 4.78, 26.74], [0.45, 2.72, 43.31], [6.19, 0.76, 42.55], [4.98, 2.72, 41.79], [6.19, 0.8, 40.24], [4.98, 2.76, 39.49], [0.45, 2.76, 38.75], [4.98, 2.8, 37.17], [0.45, 2.79, 36.43], [6.19, 0.82, 35.69], [0.45, 2.8, 34.11], [6.19, 0.82, 33.37], [4.98, 2.78, 32.62], [6.19, 0.86, 31.06], [4.97, 2.82, 30.31], [0.43, 2.83, 29.53], [4.89, 2.78, 27.98], [0.37, 2.86, 27.27], [6.3, 0.86, 26.54]], "largest_force_eV_per_A": 0.038}, "notes_on_the_results": {"warnings": ["LaNbO₄'s bare levels, and so the dipole, are those of its partly filled plane, and may be far from a real surface's. So may the line-up, where the crystals hardly bond.", "The joined cell has rearranged, moving an atom of F in CaF₂ by 2.5 Å, and another search could end elsewhere.", "The crystals have begun to react or mix, and the values include that. These atoms have lost at least half of their shortest bonds to their own crystal, and are bonded to the other: 1 F of CaF₂ (from Ca to La)."]}, "run_times": ["structure search with the learned potential PET-MAD and D3 (144 atoms): 257 s on 16 vCPUs (Intel Xeon).", "r²SCAN+rVV10 potentials and edges of a bulk crystal in our DFT code, 2 runs (3 to 12 atoms): 7 to 9 s each on 16 vCPUs (AMD EPYC, Intel Xeon).", "HSE06 band edges of a bulk crystal in our DFT code, 2 runs (3 to 12 atoms): 5 to 18 s each on 16 vCPUs (Intel Xeon).", "r²SCAN+rVV10 relaxation of a slab in our DFT code, 3 runs (72 to 144 atoms): 33 to 405 s each on 16 vCPUs (AMD EPYC).", "r²SCAN+rVV10 single point of a slab in our DFT code, 3 runs (72 to 144 atoms): 41 to 254 s each on 16 vCPUs (AMD EPYC)."]}